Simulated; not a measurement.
{"film": "amorphous Ga₂O₃", "defect": "one added O", "series": "Added O atoms in amorphous Ga₂O₃, from site to site", "method": "Plane-wave PAW DFT in our DFT code, at the one k-point (¼, ¼, ¼) and at the film's own fixed lattice. r²SCAN found the structures, with the middle of a smooth cutoff at 330 eV in the searches and then at 540 eV. HSE06, DD-PBE0 and HISS are single points at those structures, at 510 eV. DD-PBE0 has 1/ε∞ = 0.307 of exact exchange, by the film's calculated ε∞, and HISS is a double range-separated hybrid. An even number of electrons was relaxed without spin, and then tested for a lower magnetic state in r²SCAN, but in the hybrids only at a peroxide's saddles with a narrow gap. \"HSE06, relaxed\" is no single point, but has each structure converged again in HSE06. At each charge DFT relaxed starting structures about the site. Where a first round of those gave a form of the wanted sort, with an even number of electrons, a learned potential proposed more. The lowest form of that sort was taken, which needn't be the lowest in the cell. Where hops were searched, it then settled, step by step, into any lower minimum that it reaches with its charge kept, either over less than 0.2 eV or, if that minimum is no hop away, by a way no higher than its lowest hop. The film wasn't annealed about it. At −2 the added O is an oxide ion like the rest, and is taken to be the one that is left over when all O are matched to the perfect film's sites by the least movement. At 0 two O are bonded, as a peroxide. The first starts lay within about 3.5 Å of the chosen O, and were followed wherever they relaxed to. The charge −1, which has one hole within 4.2 Å of the added O, was searched from their forms. A single hole counts as trapped if two atoms have at least 0.45 of its spin in r²SCAN, by Hirshfeld's moments. r²SCAN tends to spread a hole, and to distort the film too little about it. It may find none where a hybrid would, and the hybrids' single points may bind one too weakly. That, or a missed form, would make the correlation energy U too low. So a hole was also relaxed in HSE06 directly, with the metals pushed back from one O near the defect, and the spin set there. It began from r²SCAN's lowest minimum, or from the form with no hole, and r²SCAN's starts may include its result. In \"HSE06, relaxed\", levels and comparisons between sites take the lower of the two forms, unless that hole went over 4.2 Å away. Where it's over 0.1 eV the lower, those comparisons leave out the other methods' values that involve this charge, as a film's means always do. They leave out those values in every method where HSE06's hole didn't stay at the defect, and r²SCAN's lies over 0.2 eV above one that spread or went elsewhere. A hop moves the defect by over 1.5 Å, or changes which anions are bonded to each other. It keeps its charge all the way, and in r²SCAN has a barrier back of at least 0.15 eV. Ways on which the charge leaves for a band weren't aimed at, and don't count. An oxide ion often moves by pushing on the next, so any O within 3 Å of it may make that move. But where the spare's own place moves no more than 1.5 Å, it's called a rearrangement, and isn't ranked among the ion's hops. A peroxide's paths were searched without spin, so a lower one on which its two holes part would be missed. A hop's barrier is r²SCAN's highest saddle over the start, with no zero-point energy or correction for images. Where it has several, those within 0.1 eV of that one were tested too, and some lower ones, as where its prefactor is large. So was every saddle at which a peroxide's bond is over 1.6 Å long, or shared with a third O, as the hybrids raise those. Its rate adds the waiting time over any of them that lengthens the wait by a quarter or more in some method. An untested one may still be the slowest. A rate is along that one way, and counts no time in any minimum but the start. A hop's end may fall further. A single hop may be undone, so these aren't the activation energies of diffusion. Climbing-image nudged elastic bands (NEBs) ran towards the likeliest neighbouring minima. A saddle was sought at each hump, and any that converged was relaxed down both sides, until saddles, or NEBs with no hump, joined the two ends, or a few rounds had run. The lowest hops found are given, with each sort of end in turn. Rates are from harmonic transition-state theory with quantum modes and no thermal expansion, times Skodje and Truhlar's tunnelling factor for a parabolic barrier. A prefactor is one saddle's rate divided by exp(−barrier/kT), so it includes the zero-point energy, which the barrier leaves out. Every method's rate has r²SCAN's prefactor, in which any other mode within 15 cm⁻¹ of zero counts as 15. The modes are the whole cell's, at the lower cutoff. Structures and charges are r²SCAN's. A way that was still unjoined after a few rounds of NEBs was dropped, unless those put it under every joined hop, in which case more were run. In, Ga and Zn count as bonded to O, F or N within 2.65, 2.35 and 2.5 Å, and to Cl within 0.35 more. Two anions are bonded within 2.1 Å, or 2.3 with Cl. A metal's count of O leaves out an added O₂. Its bond to O is broken or made if it passes that length by 0.15 Å on both sides.", "film's_making": "The film is modelled by 8 cubic, periodic and stoichiometric cells of 180 atoms, with no surface and no hydrogen of their own. A learned potential cooled each from a melt, at 10 K/ps from 1,900 to 700 K, at no pressure. r²SCAN relaxed the cells to zero pressure, though a cube keeps a shear stress of about 1 GPa, and aged them: it put a vacancy (neutral, and +2) or a proton at each O, or a hydride beside each metal atom, relaxed, undid that and relaxed again, and kept any form that was over 0.04 eV lower with no O–O or metal–metal bond. A wider search can still find lower ones. A sputtered or ALD film isn't made so, and its structure may differ.", "known_errors": "At 14 sites of seven such defects in two compositions, r²SCAN's search was repeated with about twice the starts and paths. Two, of F and Cl in an O's place, found lower starts and hadn't ended. Of the others' 14 lowest barriers, eight stayed within 0.05 eV, and six fell, by 3 to 23%, so a lower hop is often missed. Converged again in cells four times as large, in r²SCAN at the lower cutoff, 13 barriers moved by 0.06 eV (root mean square; 4% of their mean), and one of them by about 20%. Another, which moves 26 atoms, didn't converge there. At the same structures, 94 r²SCAN barriers, none of them O₂'s, differed in VASP by 0.05 eV (root mean square; 4% of their mean), and the oxide ion's by 9%. Against the RPA at the same structures, 131 barriers of F, Cl, N₂ and the oxide ion differed by 8% in r²SCAN, 4% in HSE06, 5% in DD-PBE0 and 14% in HISS (root mean squares, over their mean of 1.3 eV). But 31 of a peroxide were on average 5% under the RPA's in r²SCAN, and 28% over it in HSE06, 33% in DD-PBE0 and 55% in HISS. These defects' prefactors weren't tested, and nor was the harmonic approximation.", "lab_check": "We know of no measured barrier or rate that is surely this defect's, so these values are unchecked.", "cell": {"atoms": "Ga72 O108", "side_Å": 12.74, "film's_density_g/cm³": 5.26}, "site": "cell 3, site 144, an O that was chosen at random, apart from its cell's others", "charges": [{"charge": "−2", "start": {"it_is": "an oxide ion", "its_anions": [{"atom": "O", "its_metals_(and_how_many_O_each_has)": "Ga at 1.88 Å (6 O), Ga at 1.89 Å (6 O), Ga at 2.01 Å (6 O)", "Bader_charge_e": -1.34}]}, "other_charges'_lowest_forms,_with_electrons_at_the_conduction_edge": {"0": {"away_Å": 2.9, "over_this_start,_with_that_move_but_no_barrier_eV": {"r²SCAN": 2.92, "HSE06": 3.31, "DD-PBE0": 4.36, "HISS": 4.13, "HSE06, relaxed": 3.35}}, "−1": {"away_Å": 0.3, "over_this_start,_with_that_move_but_no_barrier_eV": {"r²SCAN": 1.6, "HSE06": 2.03, "DD-PBE0": 2.59, "HISS": 2.55, "HSE06, relaxed": 2.06}}}, "search": "43 relaxations at neighbouring places, 30 NEBs and 26 saddles, some of which may be the same", "hops": [{"hop": "the spare oxide ion moves on", "the_spare's_place_moves,_whichever_O_takes_it,_by_Å": 6.03, "saddles_on_the_way": 3, "film's_change": {"furthest_move": "O by 2.08 Å", "move_over_0.5_Å": "10 O and 3 Ga", "bonds_broken": "11 Ga–O", "bonds_made": "10 Ga–O"}, "saddle": {"its_unstable_mode_moves_most": "O", "moving_O's_metals": "Ga at 1.86 Å (5 O), Ga at 2.07 Å (6 O)", "atoms_within_3.5_Å_of_the_moving_O_xyz": "O 0.00 0.00 0.00; Ga 1.36 -0.09 1.26; Ga -1.32 -0.18 1.59; Ga -1.19 -0.48 -2.00; Ga 1.63 0.94 -1.54; O 0.13 0.85 2.43; O 2.64 -0.30 -0.37; O 0.65 -0.46 -2.59; O -2.03 1.07 -1.44; O -0.55 -1.97 1.79; O -1.54 -2.15 -1.19; Ga -0.56 -2.91 0.20; O -2.22 1.44 1.42; Ga -0.52 2.49 1.80; O 1.16 -2.86 -0.60; O 0.62 2.51 -1.84; Ga -1.12 2.72 -1.33; O -3.10 -0.90 0.57; O 2.59 2.23 -0.39; Ga 1.32 -2.20 -2.31; O 2.15 -1.26 2.45", "imaginary_wavenumber_cm⁻¹": 61}, "end": {"it_is": "an oxide ion", "its_anions": [{"atom": "O", "its_metals_(and_how_many_O_each_has)": "Ga at 1.98 Å (5 O), Ga at 1.98 Å (5 O), Ga at 1.98 Å (5 O), Ga at 2.17 Å (6 O)", "Bader_charge_e": -1.34}]}, "end_over_the_start_eV": {"r²SCAN": 0.32, "HSE06": 0.31, "DD-PBE0": 0.3, "HISS": 0.3, "HSE06, relaxed": 0.3}, "barrier_eV": {"r²SCAN": 0.82, "HSE06": 0.86, "DD-PBE0": 0.9, "HISS": 0.97, "HSE06, relaxed": 0.86}, "barrier's_range_across_methods": {"eV": 0.15, "percent_of_their_mean": 17}, "zero-point_change_eV": -0.03, "other_saddles_that_slow_it": [{"over_r²SCAN's_highest_eV": {"r²SCAN": -0.1, "HSE06": -0.13, "DD-PBE0": -0.16, "HISS": -0.21}, "imaginary_wavenumber_cm⁻¹": 87, "zero-point_change_eV": 0.0, "prefactor_THz": {"100 °C": 13.0, "250 °C": 15.0, "400 °C": 16.0}}], "rates": {"100 °C": {"prefactor_THz": 42.0, "log10_of_the_rate_per_second": {"r²SCAN": 2.5, "HSE06": 2.0, "DD-PBE0": 1.5, "HISS": 0.6, "HSE06, relaxed": 1.9}, "range_in_decades": 2.0}, "250 °C": {"prefactor_THz": 40.0, "log10_of_the_rate_per_second": {"r²SCAN": 5.6, "HSE06": 5.2, "DD-PBE0": 4.9, "HISS": 4.3, "HSE06, relaxed": 5.2}, "range_in_decades": 1.3}, "400 °C": {"prefactor_THz": 39.0, "log10_of_the_rate_per_second": {"r²SCAN": 7.3, "HSE06": 7.0, "DD-PBE0": 6.8, "HISS": 6.3, "HSE06, relaxed": 7.0}, "range_in_decades": 1.0}}, "notes": ["Its rates count the other saddle given too, while the barrier and the prefactor beside them are those of r²SCAN's highest alone. A height over it is from single points at both saddles, as the search left them, with spin tested only at a narrow gap. Relaxed HSE06 takes HSE06's.", "Much of the cell rearranges on the way, so its barrier and prefactor may depend strongly on the cell's size."]}, {"hop": "the spare oxide ion moves on", "the_spare's_place_moves,_whichever_O_takes_it,_by_Å": 4.98, "saddles_on_the_way": 2, "film's_change": {"furthest_move": "O by 2.61 Å", "move_over_0.5_Å": "12 O and 4 Ga", "bonds_broken": "10 Ga–O", "bonds_made": "7 Ga–O"}, "saddle": {"its_unstable_mode_moves_most": "O", "moving_O's_metals": "Ga at 1.89 Å (5 O), Ga at 1.96 Å (5 O), Ga at 2.08 Å (5 O)", "atoms_within_3.5_Å_of_the_moving_O_xyz": "O 0.00 0.00 0.00; Ga -1.13 1.39 -0.59; Ga 0.56 0.82 1.69; Ga 1.87 -0.79 -0.47; Ga -0.41 -1.97 1.33; O -0.74 2.09 1.14; O 2.24 0.22 1.09; O 0.84 -2.38 0.04; O -0.28 1.41 -2.34; O 0.16 -0.73 2.65; O -2.52 0.41 -1.34; O -0.79 -1.66 -2.41; O 1.89 -0.55 -2.38; Ga 0.24 -0.24 -3.08; O -2.21 -1.81 1.34", "imaginary_wavenumber_cm⁻¹": 79}, "end": {"it_is": "an oxide ion", "its_anions": [{"atom": "O", "its_metals_(and_how_many_O_each_has)": "Ga at 1.88 Å (5 O), Ga at 1.92 Å (5 O), Ga at 1.93 Å (6 O)", "Bader_charge_e": -1.34}]}, "end_over_the_start_eV": {"r²SCAN": 0.72, "HSE06": 0.7, "DD-PBE0": 0.69, "HISS": 0.74, "HSE06, relaxed": 0.7}, "barrier_eV": {"r²SCAN": 1.01, "HSE06": 0.96, "DD-PBE0": 0.93, "HISS": 0.93, "HSE06, relaxed": 0.96}, "barrier's_range_across_methods": {"eV": 0.07, "percent_of_their_mean": 8}, "zero-point_change_eV": 0.06, "rates": {"100 °C": {"prefactor_THz": 3.1, "log10_of_the_rate_per_second": {"r²SCAN": -1.1, "HSE06": -0.5, "DD-PBE0": -0.1, "HISS": -0.1, "HSE06, relaxed": -0.4}, "range_in_decades": 1.0}, "250 °C": {"prefactor_THz": 4.6, "log10_of_the_rate_per_second": {"r²SCAN": 3.0, "HSE06": 3.4, "DD-PBE0": 3.7, "HISS": 3.7, "HSE06, relaxed": 3.5}, "range_in_decades": 0.7}, "400 °C": {"prefactor_THz": 5.6, "log10_of_the_rate_per_second": {"r²SCAN": 5.2, "HSE06": 5.6, "DD-PBE0": 5.8, "HISS": 5.8, "HSE06, relaxed": 5.6}, "range_in_decades": 0.6}}, "notes": ["Much of the cell rearranges on the way, so its barrier and prefactor may depend strongly on the cell's size."]}], "barriers_of_the_other_hops_that_were_found,_in_r²SCAN_at_the_lower_cutoff_eV": [1.05, 1.32, 1.53, 1.56], "notes": ["While its hops were searched, it settled 0.11 eV under the first search's lowest form, in r²SCAN, and they start from there."]}, {"charge": "0", "start": {"it_is": "a peroxide ion", "bonds": ["O–O at 1.462 Å"], "its_anions": [{"atom": "O", "its_metals_(and_how_many_O_each_has)": "Ga at 1.97 Å (5 O), Ga at 1.98 Å (5 O)", "Bader_charge_e": -0.72}, {"atom": "O", "its_metals_(and_how_many_O_each_has)": "Ga at 1.94 Å (5 O), Ga at 1.95 Å (5 O)", "Bader_charge_e": -0.73}]}, "other_charges'_lowest_forms,_with_electrons_at_the_conduction_edge": {"−1": {"away_Å": 2.7, "over_this_start,_with_that_move_but_no_barrier_eV": {"r²SCAN": -1.32, "HSE06": -1.28, "DD-PBE0": -1.77, "HISS": -1.58, "HSE06, relaxed": -1.29}}, "−2": {"away_Å": 2.9, "over_this_start,_with_that_move_but_no_barrier_eV": {"r²SCAN": -2.92, "HSE06": -3.31, "DD-PBE0": -4.36, "HISS": -4.13, "HSE06, relaxed": -3.35}}}, "search": "36 relaxations at neighbouring places, 13 NEBs and 17 saddles, some of which may be the same", "hops": [{"hop": "the peroxide moves whole", "saddles_on_the_way": 1, "film's_change": {"furthest_move": "O by 2.26 Å", "move_over_0.5_Å": "4 O", "bonds_broken": "3 Ga–O", "bonds_made": "3 Ga–O"}, "saddle": {"its_unstable_mode_moves_most": "O", "bonds": ["O–O at 1.513 Å"], "its_anions": [{"atom": "O", "its_metals_(and_how_many_O_each_has)": "Ga at 1.97 Å (5 O), Ga at 2.10 Å (5 O)", "Bader_charge_e": -0.72}, {"atom": "O", "its_metals_(and_how_many_O_each_has)": "Ga at 1.89 Å (5 O), Ga at 1.97 Å (5 O)", "Bader_charge_e": -0.77}], "moving_O's_metals": "Ga at 1.89 Å (5 O), Ga at 1.97 Å (5 O)", "atoms_within_3.5_Å_of_the_moving_O_xyz": "O 0.00 0.00 0.00; O 0.28 1.32 -0.68; Ga 1.48 -0.95 -0.69; Ga -1.74 0.89 -0.25; O 2.50 0.42 0.30; O -2.47 -0.85 -0.46; O -1.49 1.89 1.30; O 0.22 -2.32 -1.48; Ga -0.79 0.84 2.65; Ga 2.07 2.07 -0.35; O 2.14 -2.12 0.67; Ga -1.67 -2.33 -1.21; Ga 1.01 -1.99 2.28; O 2.23 -0.56 -2.35; O -0.23 -0.84 3.18; O -0.59 -2.82 1.72", "imaginary_wavenumber_cm⁻¹": 94}, "end": {"it_is": "a peroxide ion", "bonds": ["O–O at 1.523 Å"], "its_anions": [{"atom": "O", "its_metals_(and_how_many_O_each_has)": "Ga at 1.92 Å (6 O), Ga at 1.93 Å (4 O)", "Bader_charge_e": -0.76}, {"atom": "O", "its_metals_(and_how_many_O_each_has)": "Ga at 2.02 Å (6 O), Ga at 2.26 Å (6 O), Ga at 2.35 Å (6 O)", "Bader_charge_e": -0.74}]}, "end_over_the_start_eV": {"r²SCAN": 0.35, "HSE06": 0.42, "DD-PBE0": 0.45, "HISS": 0.5, "HSE06, relaxed": 0.42}, "barrier_eV": {"r²SCAN": 0.66, "HSE06": 0.68, "DD-PBE0": 0.69, "HISS": 0.72, "HSE06, relaxed": 0.69}, "barrier's_range_across_methods": {"eV": 0.06, "percent_of_their_mean": 8}, "zero-point_change_eV": -0.04, "rates": {"100 °C": {"prefactor_THz": 18.0, "log10_of_the_rate_per_second": {"r²SCAN": 4.3, "HSE06": 4.1, "DD-PBE0": 3.9, "HISS": 3.6, "HSE06, relaxed": 3.9}, "range_in_decades": 0.8}, "250 °C": {"prefactor_THz": 16.0, "log10_of_the_rate_per_second": {"r²SCAN": 6.8, "HSE06": 6.6, "DD-PBE0": 6.5, "HISS": 6.3, "HSE06, relaxed": 6.5}, "range_in_decades": 0.5}, "400 °C": {"prefactor_THz": 15.0, "log10_of_the_rate_per_second": {"r²SCAN": 8.2, "HSE06": 8.1, "DD-PBE0": 8.0, "HISS": 7.8, "HSE06, relaxed": 8.0}, "range_in_decades": 0.4}}}], "barriers_of_the_other_hops_that_were_found,_in_r²SCAN_at_the_lower_cutoff_eV": [1.78, 2.04, 2.11, 2.65, 3.09], "notes": ["r²SCAN's search also met a minimum 0.15 eV under the start, with the defect 3.2 Å away and 7 of the atoms moved by over 0.5 Å.", "In r²SCAN, HSE06, DD-PBE0, HISS and relaxed HSE06, another charge's lowest form lies under the top of every hop that was found, so it may sooner change its charge in a film that has free electrons. Doing so in place may take more."]}], "note_on_the_runs": "A run of rough relaxations has up to four, with the time of all and the steps of the longest.", "run_times": ["rough r²SCAN relaxations of a search, in our DFT code, 21 runs (181 atoms): 250 to 2,512 s each on 4 vCPUs (AMD EPYC, Intel Xeon).", "rough r²SCAN bands, with their saddles and descents, in our DFT code, 43 runs (181 atoms): 230 to 5,677 s each on 4 vCPUs (AMD EPYC, Intel Xeon).", "r²SCAN saddle search and single point, in our DFT code, 3 runs (181 atoms): 277 to 291 s each on 8 vCPUs (AMD EPYC, Intel Xeon).", "single points in HSE06, DD-PBE0, HISS, with the search for lower states, in our DFT code, 4 runs (181 atoms): 655 to 2,096 s each on 16 vCPUs (AMD EPYC, Intel Xeon).", "HSE06 saddle search and single point, in our DFT code (181 atoms): 793 s on 16 vCPUs (AMD EPYC).", "r²SCAN relaxation and single point, in our DFT code, 3 runs (181 atoms): 233 to 321 s each on 8 vCPUs (Intel Xeon).", "single points in HSE06, DD-PBE0, HISS, with the search for lower states, in our DFT code, 2 runs (181 atoms): 61 to 77 s each on one H100.", "HSE06 relaxation and single point, in our DFT code, 3 runs (181 atoms): 21 to 30 s each on one H100.", "the whole cell's rough r²SCAN force constants, by finite differences, in our DFT code, 6 runs (181 atoms): 173 to 215 s each on one H100.", "HSE06 saddle search and single point, in our DFT code, 2 runs (181 atoms): 27 to 31 s each on one H100.", "single points in r²SCAN, HSE06, DD-PBE0, HISS, with the search for lower states, in our DFT code, 2 runs (181 atoms): 38 to 44 s each on one H100."]}